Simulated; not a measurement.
{"formula": "SrCuCmSe3", "space_group": "Cmcm", "property": "effective masses", "method": {"name": "r²SCAN+rVV10 without spin–orbit coupling or phonons, as the bare bands' conductivity masses, averaged over each edge's carriers at 300 K", "program": "The DFT code and BoltzTraP2 26.3.1", "known_error": "We have no test on magnets or on f bands, whose masses depend strongly on the functional."}, "notes": ["A carrier's mass is the harmonic mean over directions.", "The distance to the next band is the least at one k-point, among the states within 0.1 eV of the edge.", "The moments are held in their order, which a real crystal may have lost at 300 K. Another order, even of nearly the same energy, can halve or double a heavy mass.", "In reality an actinide's 5f bands are much changed by spin–orbit coupling and by correlation, which are left out, so the figures for any edge that is made of them are only a rough guide.", "The remaining notes are on the crystal's structure and ground state.", "Nearly all the compounds of Cm from which the hull is built are copies of like elements' compounds, so a missing competing phase is likelier than usual.", "The gap in r²SCAN+rVV10 is typically 20 to 30% too narrow, by our tests.", "With spin–orbit coupling a gap in r²SCAN+rVV10 is usually too narrow, so it needn't be nearer the real one than the gap without.", "r²SCAN+rVV10 can choose the wrong magnetic order, or give one to a crystal that really has none."], "caution": "The crystal's structure or ground state is in some doubt; see the notes after the results.", "structure": {"cell": {"a": 4.108, "b": 13.463, "c": 10.743}, "sites": [["Sr", "4c", 0, 0.2498, 0.25], ["Cu", "4c", 0, 0.5292, 0.25], ["Cm", "4a", 0, 0, 0], ["Se", "4c", 0, 0.9222, 0.25], ["Se", "8f", 0, 0.3585, 0.5711]], "relaxed_in": "r²SCAN+rVV10", "starting_structure": "a guess, made by putting other elements into another crystal's structure, with its cell estimated from like compounds, by learned potentials and a fit to DFT's volumes"}, "values": {"electron_mass_mₑ": 0.73, "electron_masses_by_direction_mₑ": {"along a": 0.46, "along b": 0.97, "along c": 1.1}, "electron_density_of_states_mass_mₑ": 0.78, "effective_density_of_conduction_states_at_300_K_per_cm3": 1.7e+19, "distance_to_the_next_conduction_band_of_its_spin_eV": 0.3, "hole_mass_mₑ": 1.2, "hole_masses_by_direction_mₑ": {"along a": 0.89, "along c": 1.1, "along b": 1.9}, "hole_density_of_states_mass_mₑ": 1.6, "effective_density_of_valence_states_at_300_K_per_cm3": 5.3e+19, "distance_to_the_next_valence_band_of_its_spin_eV": 0.0}, "ground_state": {"method": "r²SCAN+rVV10", "program": "dft", "energy_above_hull_meV_per_atom": 0, "magnetic_order": "antiferromagnetic"}, "notes_on_the_results": {"notes": ["The magnetic cell is twice as large as the crystal's primitive cell. That folds the bands, so the next band can be the same one, brought from another wavevector.", "The remaining notes are on the crystal's structure and ground state.", "The ground state's band edges weren't searched for again with spin–orbit coupling, so its gap with that may be too wide."]}, "run_times": {"this_property": ["r²SCAN+rVV10 single point with band energies, 8 runs (24 atoms, 72 k-points, spin-polarised): from 1.8 min (bands at 32 k-points) to 9.4 min (bands at 160 k-points) on 16 vCPUs, summing to 49 min.", "BoltzTraP2, band interpolation and Boltzmann transport (24 atoms, 14 bands, 573 irreducible k-points): 13 s on 4 vCPUs (Intel Xeon).", "Together these used 13 vCPU-hours."]}}